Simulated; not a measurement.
{"material": "P6₃mc CdSe(10-10) on Fm-3m Na₂Se(111)", "family": "junctions of semiconductors and insulators", "design": {"substrate": "Na2Se", "film": "CdSe", "fit": 1}, "method": "One abrupt interface between two stoichiometric slabs in vacuum, at 0 K, with the film strained to the substrate. Indices are on the axes of each space group's standard setting. Each crystal was relaxed beforehand in r²SCAN+rVV10 in VASP. The learned potential PET-MAD ranked its faces and endings, and with D3 chose the arrangement, and but for magnetic metals and some other magnets set the film's thinning and inner displacements and each slab's far face, which DFT holds as they are. r²SCAN+rVV10 in our DFT code (PAW, 480 eV, dipole correction) relaxed up to 6 Å on each side of the interface, and the same atoms of each slab alone, for up to three pairs of endings. The values are those of the pair with the highest work of separation less the cost of its two cuts, which is the potential's less what the bare slabs gain in DFT. Band edges are those of the unstrained bulk crystals in HSE06, plus any spin–orbit shift from r²SCAN in VASP, lined up by the atoms' potentials in each slab's middle, and followed to the interface along any field there.", "check_against_measurements": {"summary": "The valence offsets were compared with published measurements on 103 pairs, whatever face was measured, and the conduction offsets on 40, many of them derived from measured gaps. They were 0.91 and 0.93 eV off (root mean square). Half of the valence offsets were within 0.38 eV, but 19 missed by over 1 eV, and the worst by 3.9 eV. Sorted afterwards, those with a face that is said to be made neutral by a partly filled plane, or with a warning of a field, did no better than predicting no change, and those with a gap of over 6 eV were about 1.2 eV off. The work and the dipole are unchecked. About a fifth of the library was added after this comparison: most of its magnets, ordered alloys and semimetals, every crystal of over 24 atoms, and those with Pr, Nd or a noble gas.", "properties": {"valence offset": {"bar": "missed, with a mean error in a change of 0.92 eV, against a bar of 0.35 and 1.76 for predicting no change", "least_change_taken_as_resolved": "0.95 eV"}, "conduction offset": {"bar": "missed, with a mean error in a change of 0.70 eV, against a bar of 0.35 and 1.42 for predicting no change", "least_change_taken_as_resolved": "0.95 eV"}}}, "known_limit": "Our DFT code often warns that a k-mesh, which is shifted off Γ, lacks the crystal's symmetry. For 107 bulk crystals with that warning, the HSE06 gaps were within 0.1 eV of VASP's. Its effect on the slabs is untested.", "warnings": ["Nothing tests how far the two crystals would react in time, or whether this interface could be grown. Other faces, endings or oxygen contents can give very different values."], "substrate": {"formula": "Na2Se", "space_group": "Fm-3m", "lattice_lengths_A": [6.736, 6.736, 6.736], "face": "(111)", "cells_in_the_ending": 1, "outer_planes_before_relaxing": "Na, Se at 1.0 Å, Na at 1.9 Å", "on_the_relaxed_bare_face": "each element's outermost atom lies at a depth of 0.0 Å for Na and 0.9 Å for Se", "hse06_gap_eV": 2.95, "r2scan_rvv10_gap_without_spin_orbit_coupling_eV": 2.66, "spin_orbit_coupling_included": true, "bare_ionisation_energy_eV": 4.52, "bare_electron_affinity_eV": 1.57}, "film": {"formula": "CdSe", "space_group": "P6_3mc", "lattice_lengths_A": [4.328, 4.328, 7.049], "face": "(10-10)", "cells_in_the_ending": 1, "outer_planes_before_relaxing": "CdSe, CdSe at 1.2 Å", "on_the_relaxed_bare_face": "each element's outermost atom lies at a depth of 0.0 Å for Se and 0.9 Å for Cd", "note": "The lattice lengths are the unstrained crystal's, and the bare levels the strained film's.", "hse06_gap_eV": 1.46, "r2scan_rvv10_gap_without_spin_orbit_coupling_eV": 1.08, "spin_orbit_coupling_included": true, "bare_ionisation_energy_eV": 6.21, "bare_electron_affinity_eV": 4.75}, "fit": "2 cells of CdSe(10-10) on 3 of Na₂Se(111), with [1-213] along [1-21], in 58.9 Å² and 93 atoms; the film is strained by +1.4% and −4.7% in the plane and +2.0% along its normal", "values": {"valence_offset_eV": 0.48, "conduction_offset_eV": -1.01, "work_of_separation_J_per_m2": 0.42, "shortest_distance_across_A": 2.76, "interface_dipole_eV": 2.17, "alignment": "straddling (type I), with the lower conduction edge in CdSe and the higher valence edge in CdSe"}, "standard_errors": {}, "definitions": {"valence_offset_eV": "The film's valence edge less the substrate's.", "conduction_offset_eV": "The film's conduction edge less the substrate's.", "work_of_separation_J_per_m2": "The energy to part the interface into two relaxed slabs, with the film still strained.", "shortest_distance_across_A": "The shortest distance between an atom of the substrate and one of the film.", "interface_dipole_eV": "How far joining raises the film's levels against the substrate's, from where a common vacuum level puts them."}, "search": ["the learned potential PET-MAD, with D3's dispersion, relaxed 32 placings, and has a work of separation of 0.51 J/m² for this one", "Na₂Se ends, before relaxing and in one cell of its face, in Na, Se at 1.0 Å, Na at 1.9 Å", "CdSe ends, before relaxing and in one cell of its face, in CdSe, CdSe at 1.2 Å"], "other_endings": [], "bonding": "shortest distance across 2.76 Å (Cd–Se, the film's atom first); contacts within 1.17 times their covalent radii and 0.7 Å of both atoms' shortest: Cd–Se 3.4 per nm² at 2.76–2.79 Å, Se–Na 8.5 per nm² at 2.94–3.23 Å, Cd–Na 8.5 per nm² at 3.21–3.31 Å", "structure": {"cell_A": [[0.0, 8.249, 0.0], [-7.144, -4.125, 0.0], [0.0, 0.0, 53.76]], "symbols": "Na Se Na Na Se Na Na Se Na Na Se Na Na Se Na Na Se Na Na Se Na Na Se Na Na Se Na Na Se Na Na Se Na Na Se Na Na Se Na Na Se Na Na Se Na Cd Se Cd Se Cd Se Cd Se Cd Se Cd Se Cd Se Cd Se Cd Se Cd Se Cd Se Cd Se Cd Se Cd Se Cd Se Cd Se Cd Se Cd Se Cd Se Cd Se Cd Se Cd Se Cd Se Cd Se", "substrate_atoms": 45, "positions_from_the_learned_potential_A": [[-2.38, 1.38, 6.89], [-4.76, 2.75, 7.76], [-4.75, 0.01, 8.78], [-4.77, 2.75, 10.71], [-4.76, -0.0, 11.68], [-2.38, 1.37, 12.65], [-4.76, -0.0, 14.6], [-2.38, 1.37, 15.57], [-4.76, 2.75, 16.54], [-2.38, 1.37, 18.49], [-4.76, 2.75, 19.46], [-4.74, 0.03, 20.44], [-4.79, 2.77, 22.37], [-4.64, 0.16, 23.44], [-2.26, 1.7, 24.4], [-4.76, 5.5, 6.89], [-7.14, -1.37, 7.76], [-7.13, -4.12, 8.78], [-0.01, 2.75, 10.71], [0.0, 0.0, 11.68], [-4.76, -2.75, 12.65], [0.0, 0.0, 14.6], [-4.76, -2.75, 15.57], [-7.14, -1.37, 16.54], [-4.76, -2.75, 18.49], [-0.0, 2.75, 19.46], [-0.04, -0.01, 20.45], [-7.08, -1.4, 22.42], [-0.06, 8.14, 23.59], [-4.62, 5.43, 24.43], [-7.14, 1.38, 6.89], [-2.37, 6.88, 7.76], [-2.37, 4.13, 8.78], [-2.39, -1.38, 10.71], [-2.38, 4.12, 11.68], [-7.14, 1.37, 12.65], [-2.38, 4.12, 14.6], [0.0, 5.5, 15.57], [-2.38, -1.37, 16.54], [0.0, 5.5, 18.49], [-2.38, -1.37, 19.46], [-2.37, 4.11, 20.27], [-2.38, 6.85, 22.43], [-2.4, 4.06, 22.98], [-0.24, 5.17, 24.4], [-3.2, 3.94, 45.97], [-4.38, 1.91, 46.87], [-6.51, 2.35, 45.43], [-0.72, 4.12, 45.25], [-1.17, 3.33, 42.75], [-2.49, 1.04, 42.89], [-4.72, 1.31, 41.51], [-6.04, -0.98, 41.46], [-2.93, 4.4, 38.99], [-4.26, 2.11, 39.03], [-6.51, 2.34, 37.69], [-0.68, 4.18, 37.64], [-1.15, 3.37, 35.16], [-2.47, 1.08, 35.21], [-4.72, 1.31, 33.86], [-6.04, -0.98, 33.82], [-2.93, 4.4, 31.34], [-4.26, 2.11, 31.39], [-6.48, 2.39, 29.97], [-0.67, 4.22, 30.08], [-1.36, 3.64, 27.64], [-2.47, 1.16, 27.43], [-4.74, 0.6, 26.21], [-6.41, -1.36, 26.31], [-6.77, -2.24, 45.97], [-0.8, -0.15, 46.87], [-2.93, 0.29, 45.43], [-4.29, -2.06, 45.25], [-4.74, 5.39, 42.75], [-6.07, 3.11, 42.89], [-1.15, 7.5, 41.51], [-2.47, 5.21, 41.46], [-6.5, -1.78, 38.99], [-0.69, 0.05, 39.03], [-2.93, 0.28, 37.69], [-4.26, -2.01, 37.64], [-4.72, 5.44, 35.16], [-6.04, 3.15, 35.21], [-1.15, 7.5, 33.86], [-2.47, 5.21, 33.82], [-6.5, -1.78, 31.34], [-0.69, 0.05, 31.39], [-2.89, 0.36, 29.97], [-4.22, -1.94, 30.1], [-4.72, 5.41, 27.74], [-5.72, 2.92, 27.47], [-0.77, 7.74, 26.25], [-2.45, 5.63, 26.38]], "relaxed_positions_A": [[-2.38, 1.38, 6.89], [-4.76, 2.75, 7.76], [-4.75, 0.01, 8.78], [-4.77, 2.75, 10.71], [-4.76, 0.0, 11.68], [-2.38, 1.37, 12.65], [-4.76, 0.0, 14.6], [-2.38, 1.37, 15.57], [-4.76, 2.75, 16.54], [-2.38, 1.37, 18.49], [-4.76, 2.75, 19.46], [-4.74, 0.03, 20.44], [-4.8, 2.77, 22.38], [-4.64, 0.16, 23.47], [-2.25, 1.7, 24.41], [-4.76, 5.5, 6.89], [-7.14, -1.37, 7.76], [-7.13, -4.12, 8.78], [-0.01, 2.75, 10.71], [0.0, 0.0, 11.68], [-4.76, -2.75, 12.65], [0.0, 0.0, 14.6], [-4.76, -2.75, 15.57], [-7.14, -1.37, 16.54], [-4.76, -2.75, 18.49], [0.0, 2.75, 19.46], [-0.03, -0.01, 20.44], [-7.08, -1.4, 22.42], [-0.06, 8.14, 23.61], [-4.6, 5.42, 24.45], [-7.14, 1.38, 6.89], [-2.37, 6.88, 7.76], [-2.37, 4.13, 8.78], [-2.39, -1.38, 10.71], [-2.38, 4.12, 11.68], [-7.14, 1.37, 12.65], [-2.38, 4.12, 14.6], [0.0, 5.5, 15.57], [-2.38, -1.37, 16.54], [0.0, 5.5, 18.49], [-2.38, -1.37, 19.46], [-2.38, 4.11, 20.28], [-2.38, 6.86, 22.43], [-2.4, 4.07, 23.01], [-0.25, 5.17, 24.42], [-3.2, 3.94, 45.99], [-4.38, 1.91, 46.89], [-6.51, 2.34, 45.45], [-0.72, 4.12, 45.26], [-1.17, 3.32, 42.77], [-2.5, 1.04, 42.91], [-4.72, 1.31, 41.53], [-6.04, -0.99, 41.48], [-2.94, 4.4, 39.01], [-4.26, 2.11, 39.05], [-6.51, 2.34, 37.71], [-0.69, 4.17, 37.66], [-1.15, 3.37, 35.18], [-2.48, 1.08, 35.23], [-4.72, 1.31, 33.88], [-6.04, -0.99, 33.83], [-2.94, 4.4, 31.36], [-4.26, 2.11, 31.4], [-6.48, 2.39, 29.98], [-0.67, 4.22, 30.1], [-1.37, 3.62, 27.66], [-2.46, 1.15, 27.45], [-4.74, 0.61, 26.22], [-6.41, -1.37, 26.34], [-6.77, -2.25, 45.99], [-0.81, -0.15, 46.89], [-2.94, 0.28, 45.45], [-4.29, -2.07, 45.26], [-4.74, 5.39, 42.77], [-6.07, 3.1, 42.91], [-1.15, 7.49, 41.53], [-2.47, 5.2, 41.48], [-6.51, -1.79, 39.01], [-0.69, 0.05, 39.05], [-2.94, 0.28, 37.71], [-4.26, -2.02, 37.66], [-4.72, 5.43, 35.18], [-6.05, 3.14, 35.23], [-1.15, 7.49, 33.88], [-2.47, 5.2, 33.83], [-6.51, -1.79, 31.36], [-0.69, 0.05, 31.4], [-2.89, 0.35, 29.98], [-4.22, -1.93, 30.13], [-4.73, 5.41, 27.76], [-5.72, 2.92, 27.49], [-0.76, 7.75, 26.25], [-2.44, 5.63, 26.43]], "largest_force_eV_per_A": 0.025}, "run_times": ["structure search with the learned potential PET-MAD and D3 (93 atoms): 113 s on 16 vCPUs (AMD EPYC).", "r²SCAN+rVV10 potentials and edges of a bulk crystal in our DFT code, 2 runs (3 to 4 atoms): 4 to 6 s each on 16 vCPUs (AMD EPYC).", "HSE06 band edges of a bulk crystal in our DFT code, 2 runs (3 to 4 atoms): 5 to 26 s each on 16 vCPUs (AMD EPYC, Intel Xeon).", "r²SCAN+rVV10 relaxation of a slab in our DFT code, 3 runs (45 to 93 atoms): 19 to 86 s each on 16 vCPUs (AMD EPYC, Intel Xeon).", "r²SCAN+rVV10 single point of a slab in our DFT code, 3 runs (45 to 93 atoms): 78 to 301 s each on 16 vCPUs (Intel Xeon)."]}